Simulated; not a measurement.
{"material": "P-3m1 Rb₂PtC₂(10-10) on P-3m1 Bi₄GeTe₇(0001)", "family": "junctions of semiconductors and insulators", "design": {"substrate": "Bi4GeTe7", "film": "Rb2PtC2", "fit": 1}, "method": "Our DFT code. r²SCAN+rVV10 with PAW at 480 eV and a dipole correction, on two stoichiometric slabs that meet at one interface, in vacuum. A metal's slab is about 12 Å thick, and another's about 18 to 22 Å, or less in the densest crystals. The learned potential PET-MAD, with D3, thins the strained film, relaxes each slab's far face, and searches the placings of a few stored endings. It moves a magnetic metal, and some other magnets, only as a whole, and those thin as a usual metal does. For up to three pairs of endings, DFT then relaxes up to 6 Å on each side of the interface, with the rest of the film rigid, and the same atoms of each slab alone. The values are those of the pair with the highest work of separation less the cost of its two cuts, which is the potential's less what the bare slabs gain in DFT. Band edges are the unstrained bulk crystals' in HSE06, plus spin–orbit shifts from r²SCAN in VASP where an element is as heavy as Cu (in a magnet, only with Se, Br, Te or I). They are lined up by the atoms' potentials in each slab's middle, and followed to the interface along any field there. Where a metal's carriers enter r²SCAN's own bands, they are read just behind the relaxed atoms. The crystals were relaxed once beforehand in VASP's r²SCAN+rVV10, and PET-MAD ranked their faces.", "check_against_measurements": {"summary": "The valence offsets were compared with published measurements on 103 pairs, whatever face was measured, and the conduction offsets on 40, many of them derived from measured gaps. They were 0.91 and 0.93 eV off (root mean square). Half of the valence offsets were within 0.38 eV, but 19 missed by over 1 eV, and the worst by 3.9 eV. Sorted afterwards, those with a face that is said to be made neutral by a partly filled plane, or with a warning of a field, did no better than predicting no change, and those with a gap of over 6 eV were about 1.2 eV off. The work and the dipole are unchecked. About a fifth of the library was added after this comparison: most of its magnets, ordered alloys and semimetals, every crystal of over 24 atoms, and those with Pr, Nd or a noble gas.", "properties": {"valence offset": {"bar": "missed, with a mean error in a change of 0.92 eV, against a bar of 0.35 and 1.76 for predicting no change", "least_change_taken_as_resolved": "0.95 eV"}, "conduction offset": {"bar": "missed, with a mean error in a change of 0.70 eV, against a bar of 0.35 and 1.42 for predicting no change", "least_change_taken_as_resolved": "0.95 eV"}}}, "no_result": "The band edges of bulk Bi₄GeTe₇ couldn't be calculated, so no DFT was run on the interface. The electrons did not reach self-consistency.", "run_times": ["structure search with the learned potential PET-MAD and D3 (135 atoms): 255 s on 16 vCPUs (AMD EPYC).", "r²SCAN+rVV10 potentials and edges of a bulk crystal in our DFT code, 2 runs (5 to 12 atoms): 4 to 7 s each on 16 vCPUs (AMD EPYC).", "HSE06 band edges of a bulk crystal in our DFT code, 2 runs (5 to 12 atoms): 6 to 29 s each on 16 vCPUs (AMD EPYC)."]}